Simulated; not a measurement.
{"material": "Fd-3m ZnAl₂O₄(100) on R-3m NaInSe₂(10-14)", "family": "junctions of semiconductors and insulators", "design": {"substrate": "NaInSe2", "film": "ZnAl2O4", "fit": 1}, "method": "One abrupt interface between two stoichiometric slabs in vacuum, at 0 K, with the film strained to the substrate. Indices are on the axes of each space group's standard setting. Each crystal was relaxed beforehand in r²SCAN+rVV10 in VASP. The learned potential PET-MAD ranked its faces and endings, and with D3 chose the arrangement, and but for magnetic metals and some other magnets set the film's thinning and inner displacements and each slab's far face, which DFT holds as they are. r²SCAN+rVV10 in our DFT code (PAW, 480 eV, dipole correction) relaxed up to 6 Å on each side of the interface, and the same atoms of each slab alone, for up to three pairs of endings. The values are those of the pair with the highest work of separation less the cost of its two cuts, which is the potential's less what the bare slabs gain in DFT. A further search with PET-MAD and D3 then tried ZnAl₂O₄(100) ending in a chessboard of its tetrahedral cations, which needs a doubled cell. Its best pair of endings was relaxed in the same way, with its next if that was within 0.5 J/m², unless the potential put them over 1.5 J/m² behind the first search's best. They're ranked against single points of the first search's leading pair on that build, whose relaxed bare substrate they use where they share it. In that ranking the cuts' costs are from the bare slabs' DFT energies, with the potential's allowance for one face of a slab having relaxed more than the other. Any lead of under 0.4 J/m² then counts as a tie. Band edges are those of the unstrained bulk crystals in HSE06, plus any spin–orbit shift, lined up by the atoms' potentials in each slab's middle, and followed to the interface along any field there. The spin–orbit shifts of NaInSe₂ and ZnAl₂O₄ are from r²SCAN in VASP.", "check_against_measurements": {"summary": "The valence offsets were compared with published measurements on 103 pairs, whatever face was measured, and the conduction offsets on 40, many of them derived from measured gaps. They were 0.91 and 0.93 eV off (root mean square). Half of the valence offsets were within 0.38 eV, but 19 missed by over 1 eV, and the worst by 3.9 eV. Sorted afterwards, those with a face that is said to be made neutral by a partly filled plane, or with a warning of a field, did no better than predicting no change, and those with a gap of over 6 eV were about 1.2 eV off. The work and the dipole are unchecked. About a fifth of the library was added after this comparison: most of its magnets, ordered alloys and semimetals, every crystal of over 24 atoms, and those with Pr, Nd or a noble gas.", "properties": {"valence offset": {"bar": "missed, with a mean error in a change of 0.92 eV, against a bar of 0.35 and 1.76 for predicting no change", "least_change_taken_as_resolved": "0.95 eV"}, "conduction offset": {"bar": "missed, with a mean error in a change of 0.70 eV, against a bar of 0.35 and 1.42 for predicting no change", "least_change_taken_as_resolved": "0.95 eV"}}}, "known_limit": "Our DFT code often warns that a k-mesh, which is shifted off Γ, lacks the crystal's symmetry. For 107 bulk crystals with that warning, the HSE06 gaps were within 0.1 eV of VASP's. Its effect on the slabs is untested.", "warnings": ["Nothing tests how far the two crystals would react in time, or whether this interface could be grown. Other faces, endings or oxygen contents can give very different values."], "caution": "Some of these results are doubtful; see the notes after them.", "substrate": {"formula": "NaInSe2", "space_group": "R-3m", "lattice_lengths_A": [3.979, 3.979, 20.692], "face": "(10-14)", "cells_in_the_ending": 1, "outer_planes_before_relaxing": "NaInSe₂, NaInSe₂ at 3.0 Å", "on_the_relaxed_bare_face": "each element's outermost atom lies at a depth of 0.0 Å for Se, 0.2 Å for Na and 0.5 Å for In", "hse06_gap_eV": 1.78, "r2scan_rvv10_gap_without_spin_orbit_coupling_eV": 1.47, "spin_orbit_coupling_included": true, "bare_ionisation_energy_eV": 5.61, "bare_electron_affinity_eV": 3.83}, "film": {"formula": "ZnAl2O4", "space_group": "Fd-3m", "lattice_lengths_A": [8.061, 8.061, 8.061], "face": "(100)", "cells_in_the_ending": 2, "outer_planes_before_relaxing": "Zn, Al₄O₈ at 1.0 Å, Zn₂ at 2.0 Å, Al₄O₈ at 3.0 Å", "on_the_relaxed_bare_face": "each element's outermost atom lies at a depth of 0.0 Å for Zn, 0.3 Å for O and 0.6 Å for Al", "note": "The lattice lengths are the unstrained crystal's, and the bare levels the strained film's.", "hse06_gap_eV": 6.04, "r2scan_rvv10_gap_without_spin_orbit_coupling_eV": 4.78, "spin_orbit_coupling_included": true, "bare_ionisation_energy_eV": 7.46, "bare_electron_affinity_eV": 1.42}, "fit": "2 cells of ZnAl₂O₄(100) on 2 of NaInSe₂(10-14), with [010] along [1-210], in 66.0 Å² and 190 atoms; the film is strained by +2.8% and −1.3% in the plane and −0.7% along its normal", "values": {"valence_offset_eV": -1.75, "conduction_offset_eV": 2.51, "work_of_separation_J_per_m2": 0.9, "shortest_distance_across_A": 2.26, "interface_dipole_eV": 0.09, "alignment": "straddling (type I), with the lower conduction edge in NaInSe₂ and the higher valence edge in NaInSe₂"}, "standard_errors": {}, "definitions": {"valence_offset_eV": "The film's valence edge less the substrate's.", "conduction_offset_eV": "The film's conduction edge less the substrate's.", "work_of_separation_J_per_m2": "The energy to part the interface into two relaxed slabs, with the film still strained.", "shortest_distance_across_A": "The shortest distance between an atom of the substrate and one of the film.", "interface_dipole_eV": "How far joining raises the film's levels against the substrate's, from where a common vacuum level puts them."}, "search": ["the learned potential PET-MAD, with D3's dispersion, relaxed 32 placings of 2 pairs of endings in its first search and 32 more in its further one, and has a work of separation of 0.87 J/m² for the reported placing", "NaInSe₂ ends, before relaxing and in one cell of its face, in NaInSe₂, NaInSe₂ at 3.0 Å", "ZnAl₂O₄(100) is made neutral by a partly filled outer plane, and ends, before relaxing and in 2 cells of its face, in Zn, Al₄O₈ at 1.0 Å, Zn₂ at 2.0 Å, Al₄O₈ at 3.0 Å"], "other_endings": null, "bonding": "shortest distance across 2.26 Å (O–Na, the film's atom first); contacts within 1.17 times their covalent radii and 0.7 Å of both atoms' shortest: O–Na 3.0 per nm² at 2.26–2.27 Å, Zn–Se 1.5 per nm² at 2.37 Å, Al–Na 1.5 per nm² at 3.28 Å", "structure": {"cell_A": [[7.959, 0.0, 0.0], [0.0, 8.288, 0.0], [0.0, 0.0, 53.76]], "symbols": "Se Na In Se Se Na In Se Se Na In Se Se Na In Se Se Na In Se Se Na In Se Se Na In Se Se Na In Se Se Na In Se Se Na In Se Se Na In Se Se Na In Se Se Na In Se Se Na In Se Se Na In Se Se Na In Se Zn O O O O Al Al Al Al O O O O Zn Zn O O O O Al Al Al Al O O O O Zn Zn O O O O Al Al Al Al O O O O Zn Zn O O O O Al Al Al Al O O O O Zn Zn O O O O Al Al Al Al O O O O Zn Zn O O O O Al Al Al Al O O O O Zn Zn O O O O Al Al Al Al O O O O Zn Zn O O O O Al Al Al Al O O O O Zn Zn O O O O Al Al Al Al O O O O Zn", "substrate_atoms": 64, "positions_from_the_learned_potential_A": [[0.01, 5.41, 6.9], [2.0, 3.14, 7.11], [1.99, 7.16, 7.4], [3.98, 0.83, 7.23], [1.99, 7.31, 10.05], [0.0, 5.08, 9.93], [0.0, 0.97, 9.99], [1.99, 2.87, 10.1], [0.0, 0.95, 12.78], [1.99, 7.02, 12.88], [1.99, 2.88, 12.88], [3.98, 4.8, 12.98], [1.99, 2.87, 15.65], [0.0, 0.64, 15.75], [0.0, 4.79, 15.75], [1.99, 6.71, 15.84], [0.0, 4.78, 18.51], [1.99, 2.56, 18.61], [1.99, 6.7, 18.61], [3.98, 0.34, 18.71], [1.99, 6.69, 21.38], [0.0, 4.47, 21.48], [0.0, 0.32, 21.48], [1.99, 2.25, 21.58], [7.94, 0.32, 24.24], [1.99, 6.45, 24.48], [1.97, 2.18, 24.34], [3.98, 4.15, 24.32], [1.96, 2.28, 27.08], [0.61, 0.39, 29.07], [0.07, 4.29, 26.94], [2.07, 6.0, 27.53], [3.99, 5.41, 6.9], [5.97, 3.14, 7.11], [5.97, 7.16, 7.4], [7.96, 0.83, 7.23], [5.97, 7.31, 10.05], [3.98, 5.08, 9.93], [3.98, 0.97, 9.99], [5.97, 2.87, 10.1], [3.98, 0.95, 12.78], [5.97, 7.02, 12.88], [5.97, 2.88, 12.88], [7.96, 4.8, 12.98], [5.97, 2.87, 15.65], [3.98, 0.64, 15.75], [3.98, 4.79, 15.75], [5.97, 6.71, 15.84], [3.98, 4.78, 18.51], [5.97, 2.56, 18.61], [5.97, 6.7, 18.61], [7.96, 0.34, 18.71], [5.97, 6.69, 21.38], [3.98, 4.47, 21.48], [3.98, 0.32, 21.48], [5.97, 2.25, 21.58], [4.0, 0.32, 24.29], [5.96, 6.4, 24.34], [5.99, 2.22, 24.37], [0.0, 4.21, 24.33], [6.01, 2.4, 27.21], [4.11, 0.16, 27.26], [3.93, 4.15, 26.94], [5.94, 6.04, 27.4], [2.99, 2.81, 46.86], [3.81, 6.08, 46.5], [6.07, 3.61, 46.49], [7.88, 2.02, 46.49], [2.18, 7.84, 46.5], [7.86, 3.87, 46.25], [1.99, 6.04, 46.25], [4.0, 7.88, 46.25], [6.09, 1.76, 46.25], [4.16, 1.56, 46.43], [1.83, 4.07, 46.43], [0.15, 5.73, 46.26], [5.84, 8.19, 46.26], [5.02, 4.92, 45.56], [0.97, 0.71, 45.56], [1.91, 5.76, 44.41], [4.08, 8.16, 44.42], [5.86, 1.65, 44.41], [0.13, 3.98, 44.41], [1.99, 3.87, 44.3], [7.95, 5.95, 44.41], [6.0, 7.97, 44.41], [4.0, 1.76, 44.3], [6.06, 6.05, 44.28], [3.88, 3.7, 44.32], [2.11, 1.93, 44.32], [7.89, 7.87, 44.28], [3.0, 6.96, 43.35], [6.97, 2.82, 43.34], [3.88, 1.93, 42.46], [6.08, 7.86, 42.49], [7.87, 6.06, 42.48], [2.11, 3.7, 42.46], [0.01, 7.99, 42.39], [1.99, 1.77, 42.38], [4.0, 3.86, 42.38], [5.98, 5.93, 42.39], [4.09, 5.78, 42.27], [1.9, 8.14, 42.27], [0.11, 1.64, 42.27], [5.88, 3.99, 42.27], [4.99, 0.75, 41.38], [1.01, 4.89, 41.38], [1.9, 1.64, 40.48], [4.09, 3.99, 40.48], [5.88, 5.79, 40.48], [0.11, 8.14, 40.48], [2.0, 8.0, 40.38], [0.01, 1.78, 40.38], [5.98, 3.85, 40.38], [3.99, 5.92, 40.38], [6.08, 1.92, 40.27], [3.89, 7.86, 40.27], [2.1, 6.06, 40.27], [7.87, 3.71, 40.27], [3.0, 2.82, 39.37], [6.98, 6.96, 39.37], [3.89, 6.06, 38.48], [6.08, 3.71, 38.48], [7.87, 1.92, 38.48], [2.1, 7.86, 38.48], [0.01, 3.85, 38.37], [2.0, 5.93, 38.37], [3.99, 8.0, 38.37], [5.98, 1.78, 38.37], [4.09, 1.64, 38.27], [1.9, 3.99, 38.27], [0.11, 5.79, 38.27], [5.88, 8.14, 38.27], [4.99, 4.89, 37.37], [1.01, 0.75, 37.37], [1.9, 5.79, 36.48], [4.09, 8.14, 36.48], [5.88, 1.64, 36.48], [0.11, 3.99, 36.48], [2.0, 3.85, 36.37], [0.01, 5.92, 36.37], [5.98, 8.0, 36.37], [3.99, 1.78, 36.37], [6.08, 6.06, 36.27], [3.89, 3.71, 36.27], [2.1, 1.92, 36.27], [7.87, 7.86, 36.27], [3.0, 6.96, 35.37], [6.98, 2.82, 35.37], [3.89, 1.92, 34.48], [6.08, 7.85, 34.48], [7.87, 6.07, 34.48], [2.1, 3.71, 34.48], [0.02, 8.0, 34.37], [2.0, 1.78, 34.35], [3.98, 3.85, 34.37], [5.98, 5.93, 34.37], [4.09, 5.78, 34.28], [1.9, 8.13, 34.26], [0.11, 1.63, 34.27], [5.87, 4.0, 34.29], [5.0, 0.76, 33.42], [1.03, 4.91, 33.4], [1.91, 1.65, 32.45], [4.08, 3.98, 32.46], [5.89, 5.79, 32.47], [0.11, 8.13, 32.45], [1.99, 8.0, 32.34], [0.02, 1.77, 32.35], [5.97, 3.85, 32.41], [3.99, 5.9, 32.39], [6.07, 1.94, 32.31], [3.9, 7.85, 32.36], [2.11, 6.06, 32.28], [7.86, 3.7, 32.37], [3.0, 2.8, 31.2], [6.99, 6.98, 31.31], [3.96, 6.1, 30.46], [6.1, 3.75, 30.47], [7.81, 1.99, 30.45], [2.18, 7.8, 30.43], [0.1, 3.87, 30.57], [1.97, 5.9, 30.38], [4.04, 8.06, 30.57], [5.95, 1.76, 30.47], [4.14, 1.58, 30.23], [1.87, 4.05, 30.28], [0.09, 5.72, 30.28], [5.87, 8.18, 30.25], [5.44, 5.3, 29.58]], "relaxed_positions_A": [[0.01, 5.41, 6.9], [2.0, 3.14, 7.11], [1.99, 7.16, 7.4], [3.98, 0.83, 7.23], [1.99, 7.31, 10.05], [0.0, 5.08, 9.93], [0.0, 0.97, 9.99], [1.99, 2.87, 10.1], [0.0, 0.95, 12.78], [1.99, 7.02, 12.88], [1.99, 2.88, 12.88], [3.98, 4.8, 12.98], [1.99, 2.87, 15.65], [0.0, 0.64, 15.75], [0.0, 4.79, 15.75], [1.99, 6.71, 15.84], [0.0, 4.78, 18.51], [1.99, 2.56, 18.61], [1.99, 6.7, 18.61], [3.98, 0.34, 18.71], [1.99, 6.69, 21.38], [0.0, 4.47, 21.48], [0.0, 0.32, 21.48], [1.99, 2.25, 21.58], [7.94, 0.32, 24.25], [1.99, 6.44, 24.49], [1.97, 2.18, 24.36], [3.98, 4.15, 24.32], [1.96, 2.28, 27.09], [0.57, 0.35, 29.06], [0.07, 4.3, 26.95], [2.07, 6.01, 27.5], [3.99, 5.41, 6.9], [5.97, 3.14, 7.11], [5.97, 7.16, 7.4], [7.96, 0.83, 7.23], [5.97, 7.31, 10.05], [3.98, 5.08, 9.93], [3.98, 0.97, 9.99], [5.97, 2.87, 10.1], [3.98, 0.95, 12.78], [5.97, 7.02, 12.88], [5.97, 2.88, 12.88], [7.96, 4.8, 12.98], [5.97, 2.87, 15.65], [3.98, 0.64, 15.75], [3.98, 4.79, 15.75], [5.97, 6.71, 15.84], [3.98, 4.78, 18.51], [5.97, 2.56, 18.61], [5.97, 6.7, 18.61], [7.96, 0.34, 18.71], [5.97, 6.69, 21.38], [3.98, 4.47, 21.48], [3.98, 0.32, 21.48], [5.97, 2.25, 21.58], [4.0, 0.32, 24.3], [5.96, 6.4, 24.36], [5.99, 2.21, 24.37], [0.0, 4.2, 24.32], [6.03, 2.38, 27.2], [4.09, 0.18, 27.31], [3.94, 4.14, 26.96], [5.94, 6.04, 27.39], [2.98, 2.8, 46.87], [3.81, 6.07, 46.5], [6.07, 3.6, 46.5], [7.88, 2.02, 46.5], [2.18, 7.84, 46.5], [7.85, 3.86, 46.25], [1.99, 6.03, 46.26], [4.0, 7.88, 46.26], [6.09, 1.76, 46.26], [4.16, 1.56, 46.44], [1.83, 4.06, 46.44], [0.15, 5.73, 46.27], [5.84, 8.18, 46.27], [5.02, 4.92, 45.57], [0.97, 0.7, 45.57], [1.91, 5.75, 44.42], [4.08, 8.15, 44.43], [5.86, 1.64, 44.42], [0.13, 3.98, 44.42], [1.99, 3.86, 44.31], [7.95, 5.94, 44.42], [6.0, 7.97, 44.42], [4.0, 1.76, 44.31], [6.06, 6.04, 44.29], [3.88, 3.7, 44.33], [2.11, 1.92, 44.33], [7.89, 7.87, 44.29], [2.99, 6.96, 43.35], [6.97, 2.81, 43.35], [3.88, 1.92, 42.46], [6.08, 7.85, 42.49], [7.87, 6.06, 42.49], [2.11, 3.7, 42.46], [0.01, 7.99, 42.4], [1.99, 1.77, 42.39], [4.0, 3.86, 42.39], [5.98, 5.92, 42.4], [4.09, 5.78, 42.28], [1.9, 8.14, 42.28], [0.11, 1.64, 42.28], [5.88, 3.99, 42.28], [4.98, 0.74, 41.39], [1.0, 4.88, 41.39], [1.9, 1.64, 40.49], [4.09, 3.99, 40.49], [5.88, 5.78, 40.49], [0.11, 8.13, 40.49], [2.0, 7.99, 40.38], [0.01, 1.78, 40.38], [5.98, 3.85, 40.38], [3.99, 5.92, 40.38], [6.08, 1.92, 40.28], [3.89, 7.85, 40.28], [2.1, 6.06, 40.28], [7.87, 3.71, 40.28], [2.99, 2.81, 39.38], [6.97, 6.96, 39.38], [3.89, 6.06, 38.49], [6.08, 3.71, 38.49], [7.87, 1.92, 38.49], [2.1, 7.85, 38.49], [0.01, 3.85, 38.38], [2.0, 5.92, 38.38], [3.99, 7.99, 38.38], [5.98, 1.78, 38.38], [4.09, 1.64, 38.28], [1.9, 3.99, 38.28], [0.11, 5.78, 38.28], [5.88, 8.13, 38.28], [4.98, 4.88, 37.38], [1.0, 0.74, 37.38], [1.9, 5.78, 36.49], [4.09, 8.13, 36.49], [5.88, 1.64, 36.49], [0.11, 3.99, 36.49], [2.0, 3.85, 36.38], [0.01, 5.92, 36.38], [5.98, 7.99, 36.38], [3.99, 1.78, 36.38], [6.08, 6.06, 36.27], [3.89, 3.71, 36.27], [2.1, 1.92, 36.27], [7.87, 7.85, 36.27], [2.99, 6.96, 35.38], [6.97, 2.81, 35.38], [3.89, 1.92, 34.49], [6.08, 7.85, 34.49], [7.87, 6.06, 34.48], [2.1, 3.71, 34.49], [0.02, 7.99, 34.38], [2.0, 1.78, 34.36], [3.98, 3.84, 34.38], [5.98, 5.92, 34.38], [4.09, 5.77, 34.28], [1.9, 8.13, 34.26], [0.11, 1.63, 34.26], [5.87, 3.99, 34.29], [4.99, 0.75, 33.43], [1.03, 4.9, 33.41], [1.91, 1.64, 32.45], [4.08, 3.98, 32.46], [5.88, 5.78, 32.47], [0.11, 8.13, 32.46], [1.99, 8.0, 32.34], [0.02, 1.76, 32.36], [5.96, 3.85, 32.41], [3.99, 5.9, 32.4], [6.07, 1.93, 32.31], [3.89, 7.84, 32.36], [2.11, 6.06, 32.28], [7.86, 3.7, 32.37], [3.0, 2.8, 31.21], [6.99, 6.97, 31.32], [3.95, 6.09, 30.46], [6.1, 3.75, 30.47], [7.81, 1.98, 30.45], [2.17, 7.8, 30.44], [0.1, 3.87, 30.57], [1.97, 5.9, 30.4], [4.04, 8.06, 30.56], [5.95, 1.75, 30.47], [4.15, 1.58, 30.22], [1.87, 4.06, 30.28], [0.09, 5.71, 30.27], [5.86, 8.17, 30.25], [5.46, 5.31, 29.59]], "largest_force_eV_per_A": 0.065}, "notes_on_the_results": {"warnings": ["ZnAl₂O₄'s bare levels, and so the dipole, are those of its partly filled plane, and may be far from a real surface's. So may the line-up, where the crystals hardly bond.", "The joined cell has rearranged, moving an atom of Na in NaInSe₂ by 2.0 Å, and another search could end elsewhere.", "The comparison with measurements was made on an earlier build than this pair's runs, and wasn't repeated on theirs."], "why_null": "Values of other_endings that aren't known to be sound are left out."}, "run_times": ["structure search with the learned potential PET-MAD and D3 (190 atoms): 569 s on 16 vCPUs (AMD EPYC).", "r²SCAN+rVV10 potentials and edges of a bulk crystal in our DFT code, 2 runs (4 to 14 atoms): 7 to 10 s each on 16 vCPUs (AMD EPYC).", "HSE06 band edges of a bulk crystal in our DFT code, 2 runs (4 to 14 atoms): 7 to 9 s each on 16 vCPUs (AMD EPYC).", "r²SCAN+rVV10 relaxation of a slab in our DFT code, 5 runs (64 to 190 atoms): 77 to 585 s each on 16 vCPUs (AMD EPYC, Intel Xeon).", "r²SCAN+rVV10 single point of a slab in our DFT code, 5 runs (64 to 190 atoms): 92 to 965 s each on 16 vCPUs (Intel Xeon).", "structure search with the learned potential PET-MAD and D3 (190 atoms): 595 s on 16 vCPUs (Intel Xeon).", "r²SCAN+rVV10 single point of a slab in our DFT code, 2 runs (190 atoms): 134 to 176 s each on 32 vCPUs (AMD EPYC).", "r²SCAN+rVV10 single point of a slab in our DFT code (64 atoms): 167 s on 8 vCPUs (AMD EPYC).", "r²SCAN+rVV10 single point of a slab in our DFT code, 2 runs (126 atoms): 53 to 81 s each on 16 vCPUs (AMD EPYC).", "potentials and band edges of a bulk crystal in our DFT code, in r²SCAN+rVV10, 2 runs (4 to 14 atoms): 6 to 7 s each on 16 vCPUs (AMD EPYC, Intel Xeon).", "r²SCAN+rVV10 relaxation of a slab in our DFT code (190 atoms): 332 s on 16 vCPUs (Intel Xeon).", "r²SCAN+rVV10 relaxation of a slab in our DFT code (126 atoms): 72 s on 8 vCPUs (AMD EPYC).", "energies of bare slabs, with their faces cut and relaxed, in the learned potential PET-MAD with D3 (126 atoms): 112 s on 4 vCPUs (AMD EPYC).", "HSE06 band edges of NaInSe₂, at listed points and over the zone, in our DFT code (4 atoms): 18 s on 16 vCPUs (AMD EPYC).", "HSE06 band edges of ZnAl₂O₄, at listed points and over the zone, in our DFT code (14 atoms): 14 s on 16 vCPUs (Intel Xeon)."]}